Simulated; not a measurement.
{"reaction": "Co(tmeda)Cl2 + Cl → Co(CH3N(CH3)CH2CHN(CH3)CH3)Cl2 + HCl", "what": "Abstraction in the gas: Cl takes H from C.", "abbreviations": {"tmeda": "tetramethylethylenediamine, C6H16N2"}, "about": "One reaction of two uncharged molecules in the gas. The first is a precursor for atomic layer or chemical vapour deposition, a fragment of one or the product of its earlier exchanges, and the other a co-reactant, etchant, by-product or radical that it may meet. Such reactions run where doses overlap, and are only analogues of those on a surface. The reaction was listed by rule, so the same pair may react faster in another way, and its molecules may never have been made. Each is taken as a monomer, though some, such as BH3 and many of Al's, dimerise. Formulas show which atoms are joined, and no multiple bonds.", "method": {"program": "PySCF 2.15.1, in Gaussian basis sets with density fitting. Elements beyond Kr have scalar-relativistic core potentials, and lighter ones no relativity.", "search": "The learned potential OrbMol-v2 searched each molecule's shapes, conformers and spins. It sought the path from random guesses with the bonds half made, and by drawing the free molecules together, and followed each saddle down on both sides. Isomers of one complex are taken to interconvert freely.", "structures": "The lowest few forms of each molecule and the lowest path's saddles were relaxed in ωB97X-D3(BJ), in def2-TZVP with def2-SVP on C and H. So were that path's intermediates, and the reactants' complex and the deepest one where the potential binds them by over 34 kJ/mol, in one whole spin. That functional also gave the harmonic vibrations (by finite differences), the dipoles, the Mayer bond orders and the Hirshfeld charges, whose free atoms are spherical, spin-restricted Hartree–Fock ones.", "energies": "Single points on those structures in def2-TZVPD, with no counterpoise correction. ωB97M-V is the main method, and each molecule has the spin that is lowest in it. Open shells are unrestricted, and so is a singlet saddle, pair's complex or molecule with a partly filled d shell, where ωB97X-D3(BJ) finds that lower. Those states were tested for stability only in that functional, from which the others start. The d⁰ molecules of Cr, Ru and Os were tested too, unless a doubt says otherwise, but are taken as open shells only where all four functionals prefer that by 8 kJ/mol or more, since exact exchange favours it. Other singlet molecules are restricted and untested. r²SCAN has no exact exchange, and usually puts barriers too low. Spin–orbit coupling is left out, but for the levels of free O, OH and halogen atoms, which are from separate first-order PBE0 runs in our DFT code.", "thermal_terms": "Ideal gases at 1 bar, of rigid rotors with unscaled harmonic vibrations, each in one conformer. The entropy of modes under about 100 cm⁻¹ is damped by Grimme's formula. All the methods share these terms."}, "known_errors": ["Against measurements on small molecules, ωB97M-V missed three of our five marks. Its reaction enthalpies are off by 7 kJ/mol on average (8%) in 27 cases with no transition metal, which passed, and by 20 (24%) in 14 with one, which missed. Its 16 rates of abstraction are off threefold on average, which passed. Its 12 other rates are off twentyfold, and their changes between like cases by 106%, which missed. The worst are its only two of transition metals: Ti(NMe2)4 with NH3 is ten million times too slow, for no known reason, and Fe(CO)4 with H2, which changes spin, 20,000 times too fast. Its 20 activation energies are off by 7 kJ/mol (42%), which missed. In that order CCSD(T), which lacks that Ti case, is off by 6%, 16%, elevenfold, eightfold and 21%. Four more cases have no calculated rate. Nearly all the rates are of silanes and germanes, and none is of Mo, W, Ru, Rh or Ir, nor of an exchange between centres, a silylation, an addition to an oxo or a transfer of O.", "In 47 random cases with a rate, most of them small, a separate search from other random starts gave one over ten times higher in 1 (2%), by 300,000 times, and over ten times lower in 2.", "DFT refines only the potential's lowest saddle for a stage, unless that fails. "], "molecules": {"Co(tmeda)Cl2": {"spin": "quartet", "reacting_bonds": ["C–H 1.11 Å, order 0.93"], "charges_e": ["Co +0.26", "C -0.02"], "dipole_D": 8.75, "symmetry_number": 2}, "Cl": {"spin": "doublet", "dipole_D": 0.0, "symmetry_number": 1}, "Co(CH3N(CH3)CH2CHN(CH3)CH3)Cl2": {"spin": "triplet", "other_spins_over_it_kJ_mol": {"quintet": {"ωB97M-V": 20.2, "PW6B95-D3(BJ)": 35.6, "PBE0-D3(BJ)": 27.9, "r²SCAN-D4": 43.1}}, "charges_e": ["Co +0.24"], "dipole_D": 6.86, "symmetry_number": 1}, "HCl": {"spin": "singlet", "reacting_bonds": ["Cl–H 1.28 Å, order 0.99"], "charges_e": ["Cl -0.13"], "dipole_D": 1.26, "symmetry_number": 1}}, "reaction_enthalpy_at_298_K_kJ_mol": {"ωB97M-V": -35.1, "PW6B95-D3(BJ)": -56.0, "PBE0-D3(BJ)": -50.4, "r²SCAN-D4": -76.5, "range": "41.4 kJ/mol, 76% of their mean size", "signs": "agree"}, "of_which_zero_point_kJ_mol": -18.4, "reaction_entropy_at_298_K_J_mol_K": 40.1, "ωB97M-V_reaction_free_energy_at_1_bar_kJ_mol": {"100 °C": -49.8, "200 °C": -53.5, "300 °C": -57.2, "400 °C": -60.8}, "paths": [{"whole_spin": "triplet", "tries": 176, "path": "The lowest found, which DFT didn't confirm whole, so it has no rate. A lower one may exist.", "stages": [{"no_saddle_in_DFT": "The potential has one between the reactants' complex and the products' complex. DFT converged no saddle from it.", "electronic_energy_of_the_potentials_saddle_over_the_free_reactants_kJ_mol": {"ωB97M-V": 14.9, "PW6B95-D3(BJ)": -16.5, "PBE0-D3(BJ)": -20.9, "r²SCAN-D4": -61.5, "range": "76.4 kJ/mol, 269% of their mean size", "signs": "differ"}}], "lowest_complexes_found": [{"what": "the reactants' complex", "enthalpy_over_the_free_reactants_at_298_K_kJ_mol": {"ωB97M-V": -91.1, "PW6B95-D3(BJ)": -112.0, "PBE0-D3(BJ)": -105.6, "r²SCAN-D4": -163.7, "range": "72.6 kJ/mol, 61% of their mean size", "signs": "agree"}, "entropy_at_298_K_J_mol_K": -151.3, "parting": ["C–H 1.10 Å, order 0.90"], "forming": ["Cl–H 2.62 Å, order 0.03"], "other_bonds_between_the_two": ["Co–Cl 2.22 Å, order 0.88"], "charge_on_the_first_reactants_atoms_e": 0.27, "spin_on_them": 1.9}]}], "doubts": ["Some of these results are doubtful; see the notes after them."], "notes_on_the_results": {"doubts": ["Co(CH3N(CH3)CH2CHN(CH3)CH3)Cl2 mixes spins (⟨S²⟩ is 2.60 in ωB97M-V, for 2), so one determinant describes it poorly, and nothing was projected out."]}, "run_times": ["search over shapes, conformers and spins, with the learned potential OrbMol-v2, 2 runs (26 to 27 atoms): 89 to 149 s each on 16 vCPUs (AMD EPYC).", "ωB97X-D3(BJ) relaxations and vibrations, and single points in four functionals, in PySCF, 2 runs (26 to 27 atoms): 9,839 to 15,200 s each on 16 vCPUs (AMD EPYC).", "ωB97X-D3(BJ) relaxations and vibrations, and single points in four functionals, in PySCF, 2 runs (1 to 2 atoms): 4 to 8 s each on 4 vCPUs (AMD EPYC).", "search over shapes, conformers and spins, with the learned potential OrbMol-v2 (2 atoms): 10 s on 4 vCPUs (AMD EPYC).", "search for a reaction's path, with the learned potential OrbMol-v2, 2 runs (28 atoms): 1,156 to 1,575 s each on 16 vCPUs (AMD EPYC).", "ωB97X-D3(BJ) saddle search and vibrations, and single points in four functionals, in PySCF (28 atoms): 36,531 s on 16 vCPUs (AMD EPYC).", "ωB97X-D3(BJ) relaxation of a complex, its vibrations, and single points in four functionals, in PySCF (28 atoms): 7,270 s on 16 vCPUs (AMD EPYC)."]}